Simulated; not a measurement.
{"material": "I-42d CuGaS₂(110) on F-43m GaP(110)", "family": "junctions of semiconductors and insulators", "design": {"substrate": "GaP", "film": "CuGaS2", "fit": 1}, "method": "One abrupt interface between two stoichiometric slabs in vacuum, at 0 K, with the film strained to the substrate. Each crystal was relaxed beforehand in r²SCAN+rVV10 in VASP. The learned potential PET-MAD ranked its faces and endings, and with D3 chose the arrangement, and but for a ferromagnet set the film's thinning and inner displacements and each slab's far face, which DFT holds as they are. r²SCAN+rVV10 in our DFT code (PAW, 480 eV, dipole correction) relaxed up to 6 Å on each side of the interface, and the same atoms of each slab alone, for up to three pairs of endings. The values are those of the pair with the highest work of separation less what its two cuts cost in the potential. Band edges are those of the unstrained bulk crystals in HSE06, plus any spin–orbit shift from r²SCAN in VASP, lined up by the atoms' potentials in each slab's middle, and followed to the interface along any field there.", "check_against_measurements": {"summary": "The valence offsets were compared with published measurements on 103 pairs, whatever face was measured, and the conduction offsets on 40, many of them derived from measured gaps. They were 0.91 and 0.93 eV off (root mean square). Half of the valence offsets were within 0.38 eV, but 19 missed by over 1 eV, and the worst by 3.9 eV. Sorted afterwards, those with a face that is said to be made neutral by a partly filled plane, or with a warning of a field, did no better than predicting no change, and those with a gap of over 6 eV were about 1.2 eV off. The work and the dipole are unchecked. About a fifth of the library was added after this comparison: most of its magnets, ordered alloys and semimetals, every crystal of over 24 atoms, and those with Pr, Nd or a noble gas.", "properties": {"valence offset": {"bar": "missed, with a mean error in a change of 0.92 eV, against a bar of 0.35 and 1.76 for predicting no change", "least_change_taken_as_resolved": "0.95 eV"}, "conduction offset": {"bar": "missed, with a mean error in a change of 0.70 eV, against a bar of 0.35 and 1.42 for predicting no change", "least_change_taken_as_resolved": "0.95 eV"}}}, "known_limit": "Our DFT code often warns that a k-mesh, which is shifted off Γ, lacks the crystal's symmetry. For 107 bulk crystals with that warning, the HSE06 gaps were within 0.1 eV of VASP's. Its effect on the slabs is untested.", "warnings": ["Nothing tests whether the two crystals would react, or whether this interface could be grown. Other faces, endings or oxygen contents can give very different values."], "substrate": {"formula": "GaP", "space_group": "F-43m", "lattice_lengths_A": [5.434, 5.434, 5.434], "face": "(110)", "cells_in_the_ending": 1, "outer_planes_before_relaxing": "GaP, GaP at 1.9 Å", "hse06_gap_eV": 2.21, "spin_orbit_coupling_included": true, "bare_ionisation_energy_eV": 5.75, "bare_electron_affinity_eV": 3.53}, "film": {"formula": "CuGaS2", "space_group": "I-42d", "lattice_lengths_A": [5.306, 5.306, 10.462], "face": "(110)", "cells_in_the_ending": 1, "outer_planes_before_relaxing": "CuGaS₂, CuGaS₂ at 1.9 Å", "hse06_gap_eV": 2.18, "spin_orbit_coupling_included": true, "bare_ionisation_energy_eV": 6.03, "bare_electron_affinity_eV": 3.85}, "fit": "1 cell of CuGaS₂(110) on 2 of GaP(110), with [1-11] along [1-1-2], in 41.8 Å² and 88 atoms; the film is strained by +3.9% and +2.4% in the plane and −2.4% along its normal", "values": {"valence_offset_eV": -0.18, "conduction_offset_eV": -0.21, "work_of_separation_J_per_m2": 1.65, "shortest_distance_across_A": 2.23, "interface_dipole_eV": 0.11, "alignment": "staggered (type II), with the lower conduction edge in CuGaS₂ and the higher valence edge in GaP"}, "standard_errors": {}, "definitions": {"valence_offset_eV": "The film's valence edge less the substrate's.", "conduction_offset_eV": "The film's conduction edge less the substrate's.", "work_of_separation_J_per_m2": "The energy to part the interface into two relaxed slabs, with the film still strained.", "shortest_distance_across_A": "The shortest distance between an atom of the substrate and one of the film.", "interface_dipole_eV": "How far joining raises the film's levels against the substrate's, from where a common vacuum level puts them."}, "search": ["the learned potential PET-MAD, with D3's dispersion, relaxed 32 placings, and has a work of separation of 1.61 J/m² for this one", "GaP ends, before relaxing and in one cell of its face, in GaP, GaP at 1.9 Å", "CuGaS₂ ends, before relaxing and in one cell of its face, in CuGaS₂, CuGaS₂ at 1.9 Å"], "other_endings": [], "bonding": "shortest distance across 2.23 Å (Cu–P, the film's atom first); contacts within 1.17 times their covalent radii and 0.7 Å of both atoms' shortest: Cu–P 2.4 per nm² at 2.23 Å, S–Ga 4.8 per nm² at 2.34–2.41 Å, Ga–P 2.4 per nm² at 2.34 Å", "structure": {"cell_A": [[3.843, 5.434, 0.0], [-3.843, 5.434, 0.0], [0.0, 0.0, 53.76]], "symbols": "Ga P Ga P Ga P Ga P Ga P Ga P Ga P Ga P Ga P Ga P Ga P Ga P Ga P Ga P Ga P Ga P Ga P Ga P Ga P Ga P S Cu Ga S S Cu Ga S S Cu Ga S S Cu Ga S S Cu Ga S S Cu Ga S S Cu Ga S S Cu Ga S S Cu Ga S S Cu Ga S S Cu Ga S S Cu Ga S", "substrate_atoms": 40, "positions_from_the_learned_potential_A": [[-1.93, 7.77, 7.61], [-0.01, 1.2, 7.01], [-0.0, 0.0, 9.06], [1.92, 4.08, 9.15], [-1.92, 8.14, 11.08], [-0.0, 1.34, 11.04], [0.0, 0.0, 12.97], [1.92, 4.08, 12.97], [1.92, 2.72, 14.9], [-0.0, 1.36, 14.9], [0.0, 0.0, 16.82], [1.92, 4.08, 16.82], [1.92, 2.72, 18.74], [-0.0, 1.36, 18.74], [-3.84, 5.43, 20.65], [1.92, 4.08, 20.65], [-1.92, 8.13, 22.55], [-0.01, 1.37, 22.57], [-3.77, 5.34, 24.4], [1.91, 4.08, 24.47], [1.92, 7.77, 7.61], [-0.01, 6.64, 7.01], [-0.0, 5.44, 9.06], [-1.92, 4.08, 9.15], [1.92, 8.14, 11.08], [-0.0, 6.77, 11.04], [0.0, 5.43, 12.97], [-1.92, 4.08, 12.97], [-1.92, 2.72, 14.9], [-0.0, 6.79, 14.9], [0.0, 5.43, 16.82], [-1.92, 4.08, 16.82], [-1.92, 2.72, 18.74], [-0.0, 6.79, 18.74], [-0.0, 5.43, 20.65], [-1.92, 4.07, 20.65], [-1.93, 2.75, 22.59], [0.01, 6.8, 22.57], [-0.08, 5.38, 24.44], [-1.91, 3.98, 24.57], [-1.87, 3.94, 46.47], [-0.04, 10.35, 45.98], [0.13, 4.86, 45.94], [1.95, 3.96, 46.75], [0.02, 1.3, 44.66], [1.87, 2.77, 44.81], [1.9, 7.97, 44.67], [-0.05, 6.74, 44.69], [1.95, 3.99, 42.84], [-0.0, 5.27, 42.89], [0.03, 10.74, 42.85], [-1.92, 3.96, 42.82], [0.0, 6.68, 41.02], [1.93, 7.98, 41.01], [-1.91, 8.01, 41.01], [0.01, 1.25, 41.0], [-1.91, 3.97, 39.18], [0.01, 10.7, 39.18], [0.01, 5.29, 39.18], [1.92, 3.97, 39.17], [0.0, 1.25, 37.35], [-1.92, 7.98, 37.35], [1.93, 8.01, 37.35], [0.01, 6.68, 37.34], [1.94, 3.97, 35.52], [0.01, 5.27, 35.52], [0.01, 10.73, 35.52], [-1.92, 3.97, 35.51], [0.0, 6.68, 33.69], [1.93, 7.98, 33.68], [-1.91, 8.01, 33.68], [0.01, 1.25, 33.68], [-1.91, 3.97, 31.86], [0.01, 10.7, 31.86], [0.01, 5.29, 31.85], [1.92, 3.97, 31.85], [0.01, 1.25, 30.02], [-1.91, 7.98, 30.03], [1.93, 8.0, 30.04], [0.01, 6.68, 30.02], [1.93, 3.96, 28.2], [0.01, 5.26, 28.2], [0.01, 10.7, 28.21], [-1.91, 3.96, 28.21], [-0.01, 6.68, 26.39], [1.87, 8.04, 26.33], [-1.83, 8.07, 26.3], [0.01, 1.29, 26.38]], "relaxed_positions_A": [[-1.93, 7.77, 7.61], [-0.01, 1.2, 7.01], [-0.0, 0.0, 9.06], [1.92, 4.08, 9.15], [-1.92, 8.14, 11.08], [-0.0, 1.34, 11.04], [0.0, 0.0, 12.97], [1.92, 4.08, 12.97], [1.92, 2.72, 14.9], [0.0, 1.36, 14.9], [0.0, 0.0, 16.82], [1.92, 4.08, 16.82], [1.92, 2.72, 18.74], [0.0, 1.36, 18.74], [-3.84, 5.43, 20.66], [1.92, 4.08, 20.66], [-1.92, 8.14, 22.56], [-0.01, 1.37, 22.59], [-3.78, 5.34, 24.42], [1.91, 4.07, 24.49], [1.92, 7.77, 7.61], [-0.01, 6.64, 7.01], [-0.0, 5.44, 9.06], [-1.92, 4.08, 9.15], [1.92, 8.14, 11.08], [-0.0, 6.77, 11.04], [0.0, 5.43, 12.97], [-1.92, 4.08, 12.97], [-1.92, 2.72, 14.9], [0.0, 6.79, 14.9], [0.0, 5.43, 16.82], [-1.92, 4.08, 16.82], [-1.92, 2.72, 18.74], [0.0, 6.79, 18.74], [-0.01, 5.44, 20.66], [-1.92, 4.07, 20.65], [-1.93, 2.75, 22.6], [0.01, 6.8, 22.58], [-0.07, 5.39, 24.46], [-1.91, 3.98, 24.57], [-1.87, 3.93, 46.49], [-0.04, 10.34, 46.0], [0.13, 4.85, 45.96], [1.95, 3.96, 46.77], [0.02, 1.29, 44.68], [1.87, 2.77, 44.83], [1.9, 7.97, 44.69], [-0.05, 6.74, 44.71], [1.95, 3.98, 42.86], [-0.0, 5.27, 42.92], [0.03, 10.73, 42.87], [-1.92, 3.95, 42.84], [0.0, 6.68, 41.04], [1.93, 7.98, 41.03], [-1.91, 8.0, 41.03], [0.01, 1.25, 41.02], [-1.91, 3.96, 39.2], [0.01, 10.7, 39.2], [0.01, 5.29, 39.2], [1.92, 3.96, 39.19], [0.0, 1.25, 37.37], [-1.92, 7.98, 37.37], [1.93, 8.0, 37.37], [0.01, 6.68, 37.36], [1.94, 3.96, 35.54], [0.01, 5.27, 35.54], [0.01, 10.72, 35.54], [-1.92, 3.96, 35.53], [0.0, 6.68, 33.71], [1.93, 7.98, 33.71], [-1.91, 8.0, 33.7], [0.01, 1.25, 33.7], [-1.91, 3.96, 31.88], [0.01, 10.7, 31.88], [0.01, 5.29, 31.87], [1.92, 3.96, 31.87], [0.0, 1.24, 30.03], [-1.91, 7.98, 30.04], [1.92, 8.0, 30.05], [0.01, 6.68, 30.04], [1.93, 3.96, 28.21], [-0.0, 5.27, 28.2], [0.01, 10.69, 28.23], [-1.92, 3.96, 28.22], [0.0, 6.69, 26.4], [1.89, 8.04, 26.33], [-1.84, 8.06, 26.33], [0.01, 1.29, 26.4]], "largest_force_eV_per_A": 0.012}, "run_times": ["structure search with the learned potential PET-MAD and D3 (88 atoms): 152 s on 16 vCPUs (AMD EPYC).", "r²SCAN+rVV10 potentials and edges of a bulk crystal in our DFT code, 2 runs (2 to 8 atoms): 3 to 7 s each on 16 vCPUs (AMD EPYC).", "HSE06 band edges of a bulk crystal in our DFT code, 2 runs (2 to 8 atoms): 8 to 11 s each on 16 vCPUs (AMD EPYC, Intel Xeon).", "r²SCAN+rVV10 relaxation of a slab in our DFT code, 3 runs (40 to 88 atoms): 93 to 188 s each on 16 vCPUs (AMD EPYC, Intel Xeon).", "r²SCAN+rVV10 single point of a slab in our DFT code, 3 runs (40 to 88 atoms): 27 to 129 s each on 16 vCPUs (AMD EPYC, Intel Xeon)."]}